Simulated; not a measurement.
{"series": "Solutes and the host's own atoms diffusing along the Σ9 (114)[1-10] symmetric tilt boundary of Cu (fcc)", "what_changes": "the moving element", "about": "These values are gathered from the members' own records, and the series may have further members that aren't given here. A pair of members is compared in the methods that have both. The methods disagree on it if two put it in opposite orders, each by more than any stated margin, and it's otherwise too close to tell if one is within that margin. Signs are counted likewise. A percentage is null where the mean size is within the margin. Agreement between methods doesn't show that they're right.", "quantities": [{"quantity": "activation energy in the easiest direction, in eV", "methods_and_checks": [{"for": ["H", "C", "N", "O", "Mg", "Al", "Si", "P", "S", "Cl", "Ti", "Ni", "Cu's own atoms", "Zn", "Zr", "Ru", "Pd", "Ag", "In", "Ta"], "about": "r²SCAN forms and saddles in the DFT code, from a learned potential's search, with the other methods as single points on those structures, scaled to their own lattices. They're at 0 K, with one defect in a small periodic cell. Each activation energy counts from the lowest state in its own cell, so a boundary that binds the mover can have a higher one than the crystal and still carry more. H, B, C, N and O were made to travel only as interstitials. This sort missed its lab check, of activation energies in metals. Differences between guests in one metal were off by 0.41 eV, or 148% of their measured size. Differences between metals' self-diffusion were off by 0.50 eV, or 54% of their measured size. Most guests' measurements are of the triple product, which includes segregation, and were compared with the route's top over the guest in the perfect crystal. The median of three of our higher-energy boundaries stood for a polycrystal. Each was taken in its easiest direction, though a real polycrystal needs the harder ones too."}, {"for": ["Mn", "Co"], "about": "r²SCAN forms and saddles in the DFT code, from a learned potential's search, with the other methods as single points on those structures, scaled to their own lattices. They're at 0 K, with one defect in a small periodic cell. Each activation energy counts from the lowest state in its own cell, so a boundary that binds the mover can have a higher one than the crystal and still carry more. H, B, C, N and O were made to travel only as interstitials. This sort missed its lab check, of activation energies in metals. Differences between guests in one metal were off by 0.41 eV, or 148% of their measured size. Differences between metals' self-diffusion were off by 0.50 eV, or 54% of their measured size. Most guests' measurements are of the triple product, which includes segregation, and were compared with the route's top over the guest in the perfect crystal. The median of three of our higher-energy boundaries stood for a polycrystal. Each was taken in its easiest direction, though a real polycrystal needs the harder ones too."}], "members": [{"member": "H", "r²SCAN": 0.23, "PBEsol": 0.27, "RPBE": 0.19}, {"member": "C", "r²SCAN": 0.77, "PBEsol": 0.82, "RPBE": 0.65}, {"member": "N", "r²SCAN": 0.72, "PBEsol": 0.72, "RPBE": 0.63}, {"member": "O", "r²SCAN": 0.48, "PBEsol": 0.46, "RPBE": 0.37}, {"member": "Mg", "note": "For Mg as an interstitial, or on a site beside an interstitial Cu atom, at the boundary: in this narrow cell it can travel through its periodic image, by a closed row of displaced atoms or by leaving a part of itself behind, which is no lone defect's route. Such forms, and the hops whose proposed paths do so, were set aside. For Mg as an interstitial, or on a site beside an interstitial Cu atom, at the boundary: the host can rebuild around it into a structure that is 0.28 eV lower in r²SCAN, at the relaxations' settings. That was set aside, so its forms here are only metastable, and a route through rebuilt ones might have a lower top.", "r²SCAN": 1.41, "PBEsol": 1.52, "RPBE": 1.22}, {"member": "Al", "r²SCAN": 1.53, "PBEsol": 1.61, "RPBE": 1.26}, {"member": "Si", "r²SCAN": 1.35, "PBEsol": 1.43, "RPBE": 1.14}, {"member": "P", "r²SCAN": 1.21, "PBEsol": 1.34, "RPBE": 1.04}, {"member": "S", "r²SCAN": 1.11, "PBEsol": 1.26, "RPBE": 0.94}, {"member": "Cl", "r²SCAN": 1.04, "PBEsol": 1.17, "RPBE": 0.93}, {"member": "Ti", "note": "For Ti as an interstitial, or on a site beside an interstitial Cu atom, at the boundary: the host can rebuild around it into a structure that is 0.12 eV lower in r²SCAN, at the relaxations' settings. That was set aside, so its forms here are only metastable, and a route through rebuilt ones might have a lower top.", "r²SCAN": 1.5, "PBEsol": 1.64, "RPBE": 1.31}, {"member": "Mn", "r²SCAN": 1.57, "PBEsol": 1.78, "RPBE": 1.38}, {"member": "Co", "r²SCAN": 1.49, "PBEsol": 1.64, "RPBE": 1.3}, {"member": "Ni", "r²SCAN": 1.5, "PBEsol": 1.59, "RPBE": 1.29}, {"member": "Cu's own atoms", "r²SCAN": 1.15, "PBEsol": 1.26, "RPBE": 0.99}, {"member": "Zn", "note": "For Zn as an interstitial, or on a site beside an interstitial Cu atom, at the boundary: the host can rebuild around it into a structure that is 0.15 eV lower in r²SCAN, at the relaxations' settings. That was set aside, so its forms here are only metastable, and a route through rebuilt ones might have a lower top.", "r²SCAN": 1.44, "PBEsol": 1.54, "RPBE": 1.23}, {"member": "Zr", "note": "For Zr as an interstitial, or on a site beside an interstitial Cu atom, at the boundary: the host can rebuild around it into a structure that is 0.35 eV lower in r²SCAN, at the relaxations' settings. That was set aside, so its forms here are only metastable, and a route through rebuilt ones might have a lower top.", "r²SCAN": 1.23, "PBEsol": 1.37, "RPBE": 1.07}, {"member": "Ru", "r²SCAN": 1.79, "PBEsol": 1.89, "RPBE": 1.49}, {"member": "Pd", "note": "For Pd as an interstitial, or on a site beside an interstitial Cu atom, at the boundary: the host can rebuild around it into a structure that is 0.13 eV lower in r²SCAN, at the relaxations' settings. That was set aside, so its forms here are only metastable, and a route through rebuilt ones might have a lower top.", "r²SCAN": 1.71, "PBEsol": 1.86, "RPBE": 1.49}, {"member": "Ag", "note": "For Ag as an interstitial, or on a site beside an interstitial Cu atom, at the boundary: the host can rebuild around it into a structure that is 0.19 eV lower in r²SCAN, at the relaxations' settings. That was set aside, so its forms here are only metastable, and a route through rebuilt ones might have a lower top.", "r²SCAN": 1.52, "PBEsol": 1.68, "RPBE": 1.31}, {"member": "In", "note": "For In as an interstitial, or on a site beside an interstitial Cu atom, at the boundary: in this narrow cell it can travel through its periodic image, by a closed row of displaced atoms or by leaving a part of itself behind, which is no lone defect's route. Such forms, and the hops whose proposed paths do so, were set aside. For In as an interstitial, or on a site beside an interstitial Cu atom, at the boundary: the host can rebuild around it into a structure that is 0.28 eV lower in r²SCAN, at the relaxations' settings. That was set aside, so its forms here are only metastable, and a route through rebuilt ones might have a lower top.", "r²SCAN": 1.39, "PBEsol": 1.53, "RPBE": 1.19}, {"member": "Ta", "note": "For Ta as an interstitial, or on a site beside an interstitial Cu atom, at the boundary: in this narrow cell it can travel through its periodic image, by a closed row of displaced atoms or by leaving a part of itself behind, which is no lone defect's route. Such forms, and the hops whose proposed paths do so, were set aside. For Ta as an interstitial, or on a site beside an interstitial Cu atom, at the boundary: the host can rebuild around it into a structure that is 0.13 eV lower in r²SCAN, at the relaxations' settings. That was set aside, so its forms here are only metastable, and a route through rebuilt ones might have a lower top.", "r²SCAN": 1.69, "PBEsol": 1.77, "RPBE": 1.57}], "agreement": {"margin": 0.05, "PBEsol against r²SCAN": {"on_each_member's_sign": {"agree": 22, "disagree": 0}, "on_each_pair's_order": {"agree": 207, "disagree": 0, "too_close_to_tell": 24}, "mean_difference": 0.105, "mean_absolute_difference_as_percent_of_the_mean_size": 8.5, "mean_absolute_difference_in_changes_between_members_as_percent_of_their_mean_size": 13.6}, "RPBE against r²SCAN": {"on_each_member's_sign": {"agree": 22, "disagree": 0}, "on_each_pair's_order": {"agree": 204, "disagree": 1, "too_close_to_tell": 26}, "mean_difference": -0.175, "mean_absolute_difference_as_percent_of_the_mean_size": 13.8, "mean_absolute_difference_in_changes_between_members_as_percent_of_their_mean_size": 15.0}}}, {"quantity": "segregation energy of the lowest state, in eV (negative where it's bound)", "methods_and_checks": [{"for": ["H", "C", "N", "O", "Mg", "Al", "Si", "P", "S", "Cl", "Ti", "Ni", "Zn", "Zr", "Ru", "Pd", "Ag", "In", "Ta"], "about": "r²SCAN forms and saddles in the DFT code, from a learned potential's search, with the other methods as single points on those structures, scaled to their own lattices. They're at 0 K, with one defect in a small periodic cell. Each activation energy counts from the lowest state in its own cell, so a boundary that binds the mover can have a higher one than the crystal and still carry more. H, B, C, N and O were made to travel only as interstitials. This sort missed its lab check, of activation energies in metals. Differences between guests in one metal were off by 0.41 eV, or 148% of their measured size. Differences between metals' self-diffusion were off by 0.50 eV, or 54% of their measured size. Most guests' measurements are of the triple product, which includes segregation, and were compared with the route's top over the guest in the perfect crystal. The median of three of our higher-energy boundaries stood for a polycrystal. Each was taken in its easiest direction, though a real polycrystal needs the harder ones too."}, {"for": ["Mn", "Co"], "about": "r²SCAN forms and saddles in the DFT code, from a learned potential's search, with the other methods as single points on those structures, scaled to their own lattices. They're at 0 K, with one defect in a small periodic cell. Each activation energy counts from the lowest state in its own cell, so a boundary that binds the mover can have a higher one than the crystal and still carry more. H, B, C, N and O were made to travel only as interstitials. This sort missed its lab check, of activation energies in metals. Differences between guests in one metal were off by 0.41 eV, or 148% of their measured size. Differences between metals' self-diffusion were off by 0.50 eV, or 54% of their measured size. Most guests' measurements are of the triple product, which includes segregation, and were compared with the route's top over the guest in the perfect crystal. The median of three of our higher-energy boundaries stood for a polycrystal. Each was taken in its easiest direction, though a real polycrystal needs the harder ones too."}], "members": [{"member": "H", "r²SCAN": -0.11, "PBEsol": -0.11, "RPBE": -0.08}, {"member": "C", "r²SCAN": -0.54, "PBEsol": -0.57, "RPBE": -0.37}, {"member": "N", "r²SCAN": -0.54, "PBEsol": -0.53, "RPBE": -0.41}, {"member": "O", "r²SCAN": -0.69, "PBEsol": -0.7, "RPBE": -0.57}, {"member": "Mg", "note": "For Mg as an interstitial, or on a site beside an interstitial Cu atom, at the boundary: in this narrow cell it can travel through its periodic image, by a closed row of displaced atoms or by leaving a part of itself behind, which is no lone defect's route. Such forms, and the hops whose proposed paths do so, were set aside. For Mg as an interstitial, or on a site beside an interstitial Cu atom, at the boundary: the host can rebuild around it into a structure that is 0.28 eV lower in r²SCAN, at the relaxations' settings. That was set aside, so its forms here are only metastable, and a route through rebuilt ones might have a lower top.", "r²SCAN": -0.5, "PBEsol": -0.51, "RPBE": -0.43}, {"member": "Al", "r²SCAN": -0.09, "PBEsol": -0.11, "RPBE": -0.03}, {"member": "Si", "r²SCAN": -0.11, "PBEsol": -0.13, "RPBE": -0.11}, {"member": "P", "r²SCAN": -0.38, "PBEsol": -0.37, "RPBE": -0.32}, {"member": "S", "r²SCAN": -0.51, "PBEsol": -0.49, "RPBE": -0.41}, {"member": "Cl", "r²SCAN": -0.56, "PBEsol": -0.49, "RPBE": -0.49}, {"member": "Ti", "note": "For Ti as an interstitial, or on a site beside an interstitial Cu atom, at the boundary: the host can rebuild around it into a structure that is 0.12 eV lower in r²SCAN, at the relaxations' settings. That was set aside, so its forms here are only metastable, and a route through rebuilt ones might have a lower top.", "r²SCAN": -0.42, "PBEsol": -0.41, "RPBE": -0.33}, {"member": "Mn", "r²SCAN": -0.29, "PBEsol": -0.19, "RPBE": -0.19}, {"member": "Co", "r²SCAN": 0.0, "PBEsol": -0.02, "RPBE": -0.02}, {"member": "Ni", "r²SCAN": -0.02, "PBEsol": -0.02, "RPBE": -0.02}, {"member": "Zn", "note": "For Zn as an interstitial, or on a site beside an interstitial Cu atom, at the boundary: the host can rebuild around it into a structure that is 0.15 eV lower in r²SCAN, at the relaxations' settings. That was set aside, so its forms here are only metastable, and a route through rebuilt ones might have a lower top.", "r²SCAN": -0.08, "PBEsol": -0.09, "RPBE": -0.07}, {"member": "Zr", "note": "For Zr as an interstitial, or on a site beside an interstitial Cu atom, at the boundary: the host can rebuild around it into a structure that is 0.35 eV lower in r²SCAN, at the relaxations' settings. That was set aside, so its forms here are only metastable, and a route through rebuilt ones might have a lower top.", "r²SCAN": -0.95, "PBEsol": -0.94, "RPBE": -0.77}, {"member": "Ru", "r²SCAN": -0.22, "PBEsol": -0.22, "RPBE": -0.11}, {"member": "Pd", "note": "For Pd as an interstitial, or on a site beside an interstitial Cu atom, at the boundary: the host can rebuild around it into a structure that is 0.13 eV lower in r²SCAN, at the relaxations' settings. That was set aside, so its forms here are only metastable, and a route through rebuilt ones might have a lower top.", "r²SCAN": -0.33, "PBEsol": -0.32, "RPBE": -0.25}, {"member": "Ag", "note": "For Ag as an interstitial, or on a site beside an interstitial Cu atom, at the boundary: the host can rebuild around it into a structure that is 0.19 eV lower in r²SCAN, at the relaxations' settings. That was set aside, so its forms here are only metastable, and a route through rebuilt ones might have a lower top.", "r²SCAN": -0.5, "PBEsol": -0.48, "RPBE": -0.41}, {"member": "In", "note": "For In as an interstitial, or on a site beside an interstitial Cu atom, at the boundary: in this narrow cell it can travel through its periodic image, by a closed row of displaced atoms or by leaving a part of itself behind, which is no lone defect's route. Such forms, and the hops whose proposed paths do so, were set aside. For In as an interstitial, or on a site beside an interstitial Cu atom, at the boundary: the host can rebuild around it into a structure that is 0.28 eV lower in r²SCAN, at the relaxations' settings. That was set aside, so its forms here are only metastable, and a route through rebuilt ones might have a lower top.", "r²SCAN": -0.62, "PBEsol": -0.63, "RPBE": -0.52}, {"member": "Ta", "note": "For Ta as an interstitial, or on a site beside an interstitial Cu atom, at the boundary: in this narrow cell it can travel through its periodic image, by a closed row of displaced atoms or by leaving a part of itself behind, which is no lone defect's route. Such forms, and the hops whose proposed paths do so, were set aside. For Ta as an interstitial, or on a site beside an interstitial Cu atom, at the boundary: the host can rebuild around it into a structure that is 0.13 eV lower in r²SCAN, at the relaxations' settings. That was set aside, so its forms here are only metastable, and a route through rebuilt ones might have a lower top.", "r²SCAN": -0.6, "PBEsol": -0.6, "RPBE": -0.45}], "agreement": {"margin": 0.05, "PBEsol against r²SCAN": {"on_each_member's_sign": {"agree": 19, "disagree": 0, "too_close_to_tell": 2}, "on_each_pair's_order": {"agree": 181, "disagree": 0, "too_close_to_tell": 29}, "mean_difference": 0.00619, "mean_absolute_difference_as_percent_of_the_mean_size": 4.8, "mean_absolute_difference_in_changes_between_members_as_percent_of_their_mean_size": 10.1}, "RPBE against r²SCAN": {"on_each_member's_sign": {"agree": 18, "disagree": 0, "too_close_to_tell": 3}, "on_each_pair's_order": {"agree": 170, "disagree": 0, "too_close_to_tell": 40}, "mean_difference": 0.081, "mean_absolute_difference_as_percent_of_the_mean_size": 21.6, "mean_absolute_difference_in_changes_between_members_as_percent_of_their_mean_size": 21.8}}}, {"quantity": "activation energy in the easiest direction less the perfect crystal's, in eV", "methods_and_checks": [{"for": ["H", "C", "N", "O", "Mg", "Al", "Si", "P", "S", "Cl", "Ti", "Ni", "Cu's own atoms", "Zn", "Zr", "Ru", "Pd", "Ag", "In", "Ta"], "about": "r²SCAN forms and saddles in the DFT code, from a learned potential's search, with the other methods as single points on those structures, scaled to their own lattices. They're at 0 K, with one defect in a small periodic cell. Each activation energy counts from the lowest state in its own cell, so a boundary that binds the mover can have a higher one than the crystal and still carry more. H, B, C, N and O were made to travel only as interstitials. This sort missed its lab check, of activation energies in metals. Differences between guests in one metal were off by 0.41 eV, or 148% of their measured size. Differences between metals' self-diffusion were off by 0.50 eV, or 54% of their measured size. Most guests' measurements are of the triple product, which includes segregation, and were compared with the route's top over the guest in the perfect crystal. The median of three of our higher-energy boundaries stood for a polycrystal. Each was taken in its easiest direction, though a real polycrystal needs the harder ones too."}, {"for": ["Mn", "Co"], "about": "r²SCAN forms and saddles in the DFT code, from a learned potential's search, with the other methods as single points on those structures, scaled to their own lattices. They're at 0 K, with one defect in a small periodic cell. Each activation energy counts from the lowest state in its own cell, so a boundary that binds the mover can have a higher one than the crystal and still carry more. H, B, C, N and O were made to travel only as interstitials. This sort missed its lab check, of activation energies in metals. Differences between guests in one metal were off by 0.41 eV, or 148% of their measured size. Differences between metals' self-diffusion were off by 0.50 eV, or 54% of their measured size. Most guests' measurements are of the triple product, which includes segregation, and were compared with the route's top over the guest in the perfect crystal. The median of three of our higher-energy boundaries stood for a polycrystal. Each was taken in its easiest direction, though a real polycrystal needs the harder ones too."}], "members": [{"member": "H", "r²SCAN": -0.13, "PBEsol": -0.14, "RPBE": -0.12}, {"member": "C", "r²SCAN": -0.39, "PBEsol": -0.38, "RPBE": -0.41}, {"member": "N", "r²SCAN": -0.36, "PBEsol": -0.36, "RPBE": -0.24}, {"member": "O", "r²SCAN": -0.12, "PBEsol": -0.12, "RPBE": -0.1}, {"member": "Mg", "note": "For Mg as an interstitial, or on a site beside an interstitial Cu atom, at the boundary: in this narrow cell it can travel through its periodic image, by a closed row of displaced atoms or by leaving a part of itself behind, which is no lone defect's route. Such forms, and the hops whose proposed paths do so, were set aside. For Mg as an interstitial, or on a site beside an interstitial Cu atom, at the boundary: the host can rebuild around it into a structure that is 0.28 eV lower in r²SCAN, at the relaxations' settings. That was set aside, so its forms here are only metastable, and a route through rebuilt ones might have a lower top.", "r²SCAN": -0.38, "PBEsol": -0.35, "RPBE": -0.33}, {"member": "Al", "r²SCAN": -0.35, "PBEsol": -0.37, "RPBE": -0.37}, {"member": "Si", "r²SCAN": -0.47, "PBEsol": -0.43, "RPBE": -0.42}, {"member": "P", "r²SCAN": -0.29, "PBEsol": -0.3, "RPBE": -0.25}, {"member": "S", "r²SCAN": -0.37, "PBEsol": -0.36, "RPBE": -0.34}, {"member": "Cl", "r²SCAN": -0.4, "PBEsol": -0.43, "RPBE": -0.31}, {"member": "Ti", "note": "For Ti as an interstitial, or on a site beside an interstitial Cu atom, at the boundary: the host can rebuild around it into a structure that is 0.12 eV lower in r²SCAN, at the relaxations' settings. That was set aside, so its forms here are only metastable, and a route through rebuilt ones might have a lower top.", "r²SCAN": -0.37, "PBEsol": -0.33, "RPBE": -0.31}, {"member": "Mn", "r²SCAN": -0.32, "PBEsol": -0.25, "RPBE": -0.27}, {"member": "Co", "r²SCAN": -0.49, "PBEsol": -0.73, "RPBE": -0.54}, {"member": "Ni", "r²SCAN": -0.78, "PBEsol": -0.79, "RPBE": -0.69}, {"member": "Cu's own atoms", "r²SCAN": -0.81, "PBEsol": -0.81, "RPBE": -0.7}, {"member": "Zn", "note": "For Zn as an interstitial, or on a site beside an interstitial Cu atom, at the boundary: the host can rebuild around it into a structure that is 0.15 eV lower in r²SCAN, at the relaxations' settings. That was set aside, so its forms here are only metastable, and a route through rebuilt ones might have a lower top.", "r²SCAN": -0.47, "PBEsol": -0.47, "RPBE": -0.41}, {"member": "Zr", "note": "For Zr as an interstitial, or on a site beside an interstitial Cu atom, at the boundary: the host can rebuild around it into a structure that is 0.35 eV lower in r²SCAN, at the relaxations' settings. That was set aside, so its forms here are only metastable, and a route through rebuilt ones might have a lower top.", "r²SCAN": -0.32, "PBEsol": -0.31, "RPBE": -0.31}, {"member": "Ru", "r²SCAN": -0.6, "PBEsol": -0.67, "RPBE": -0.71}, {"member": "Pd", "note": "For Pd as an interstitial, or on a site beside an interstitial Cu atom, at the boundary: the host can rebuild around it into a structure that is 0.13 eV lower in r²SCAN, at the relaxations' settings. That was set aside, so its forms here are only metastable, and a route through rebuilt ones might have a lower top.", "r²SCAN": -0.36, "PBEsol": -0.34, "RPBE": -0.33}, {"member": "Ag", "note": "For Ag as an interstitial, or on a site beside an interstitial Cu atom, at the boundary: the host can rebuild around it into a structure that is 0.19 eV lower in r²SCAN, at the relaxations' settings. That was set aside, so its forms here are only metastable, and a route through rebuilt ones might have a lower top.", "r²SCAN": -0.28, "PBEsol": -0.24, "RPBE": -0.25}, {"member": "In", "note": "For In as an interstitial, or on a site beside an interstitial Cu atom, at the boundary: in this narrow cell it can travel through its periodic image, by a closed row of displaced atoms or by leaving a part of itself behind, which is no lone defect's route. Such forms, and the hops whose proposed paths do so, were set aside. For In as an interstitial, or on a site beside an interstitial Cu atom, at the boundary: the host can rebuild around it into a structure that is 0.28 eV lower in r²SCAN, at the relaxations' settings. That was set aside, so its forms here are only metastable, and a route through rebuilt ones might have a lower top.", "r²SCAN": -0.3, "PBEsol": -0.27, "RPBE": -0.28}, {"member": "Ta", "note": "For Ta as an interstitial, or on a site beside an interstitial Cu atom, at the boundary: in this narrow cell it can travel through its periodic image, by a closed row of displaced atoms or by leaving a part of itself behind, which is no lone defect's route. Such forms, and the hops whose proposed paths do so, were set aside. For Ta as an interstitial, or on a site beside an interstitial Cu atom, at the boundary: the host can rebuild around it into a structure that is 0.13 eV lower in r²SCAN, at the relaxations' settings. That was set aside, so its forms here are only metastable, and a route through rebuilt ones might have a lower top.", "r²SCAN": -0.2, "PBEsol": -0.2, "RPBE": -0.19}], "agreement": {"margin": 0.05, "PBEsol against r²SCAN": {"on_each_member's_sign": {"agree": 22, "disagree": 0}, "on_each_pair's_order": {"agree": 167, "disagree": 1, "too_close_to_tell": 63}, "mean_difference": -0.00409, "mean_absolute_difference_as_percent_of_the_mean_size": 8.1, "mean_absolute_difference_in_changes_between_members_as_percent_of_their_mean_size": 28.5}, "RPBE against r²SCAN": {"on_each_member's_sign": {"agree": 22, "disagree": 0}, "on_each_pair's_order": {"agree": 160, "disagree": 0, "too_close_to_tell": 71}, "mean_difference": 0.0309, "mean_absolute_difference_as_percent_of_the_mean_size": 12.6, "mean_absolute_difference_in_changes_between_members_as_percent_of_their_mean_size": 31.5}}}, {"quantity": "activation energy of that mover's dilute flux in the easiest direction less the perfect crystal's, in eV (with the segregation energy counted)", "methods_and_checks": [{"for": ["H", "C", "N", "O", "Mg", "Al", "Si", "P", "S", "Cl", "Ti", "Ni", "Zn", "Zr", "Ru", "Pd", "Ag", "In", "Ta"], "about": "r²SCAN forms and saddles in the DFT code, from a learned potential's search, with the other methods as single points on those structures, scaled to their own lattices. They're at 0 K, with one defect in a small periodic cell. Each activation energy counts from the lowest state in its own cell, so a boundary that binds the mover can have a higher one than the crystal and still carry more. H, B, C, N and O were made to travel only as interstitials. This sort missed its lab check, of activation energies in metals. Differences between guests in one metal were off by 0.41 eV, or 148% of their measured size. Differences between metals' self-diffusion were off by 0.50 eV, or 54% of their measured size. Most guests' measurements are of the triple product, which includes segregation, and were compared with the route's top over the guest in the perfect crystal. The median of three of our higher-energy boundaries stood for a polycrystal. Each was taken in its easiest direction, though a real polycrystal needs the harder ones too."}, {"for": ["Mn", "Co"], "about": "r²SCAN forms and saddles in the DFT code, from a learned potential's search, with the other methods as single points on those structures, scaled to their own lattices. They're at 0 K, with one defect in a small periodic cell. Each activation energy counts from the lowest state in its own cell, so a boundary that binds the mover can have a higher one than the crystal and still carry more. H, B, C, N and O were made to travel only as interstitials. This sort missed its lab check, of activation energies in metals. Differences between guests in one metal were off by 0.41 eV, or 148% of their measured size. Differences between metals' self-diffusion were off by 0.50 eV, or 54% of their measured size. Most guests' measurements are of the triple product, which includes segregation, and were compared with the route's top over the guest in the perfect crystal. The median of three of our higher-energy boundaries stood for a polycrystal. Each was taken in its easiest direction, though a real polycrystal needs the harder ones too."}], "members": [{"member": "H", "r²SCAN": -0.24, "PBEsol": -0.25, "RPBE": -0.2}, {"member": "C", "r²SCAN": -0.93, "PBEsol": -0.95, "RPBE": -0.78}, {"member": "N", "r²SCAN": -0.9, "PBEsol": -0.9, "RPBE": -0.65}, {"member": "O", "r²SCAN": -0.81, "PBEsol": -0.82, "RPBE": -0.66}, {"member": "Mg", "note": "For Mg as an interstitial, or on a site beside an interstitial Cu atom, at the boundary: in this narrow cell it can travel through its periodic image, by a closed row of displaced atoms or by leaving a part of itself behind, which is no lone defect's route. Such forms, and the hops whose proposed paths do so, were set aside. For Mg as an interstitial, or on a site beside an interstitial Cu atom, at the boundary: the host can rebuild around it into a structure that is 0.28 eV lower in r²SCAN, at the relaxations' settings. That was set aside, so its forms here are only metastable, and a route through rebuilt ones might have a lower top.", "r²SCAN": -0.88, "PBEsol": -0.87, "RPBE": -0.75}, {"member": "Al", "r²SCAN": -0.44, "PBEsol": -0.48, "RPBE": -0.4}, {"member": "Si", "r²SCAN": -0.58, "PBEsol": -0.56, "RPBE": -0.53}, {"member": "P", "r²SCAN": -0.67, "PBEsol": -0.67, "RPBE": -0.57}, {"member": "S", "r²SCAN": -0.88, "PBEsol": -0.85, "RPBE": -0.75}, {"member": "Cl", "r²SCAN": -0.96, "PBEsol": -0.91, "RPBE": -0.8}, {"member": "Ti", "note": "For Ti as an interstitial, or on a site beside an interstitial Cu atom, at the boundary: the host can rebuild around it into a structure that is 0.12 eV lower in r²SCAN, at the relaxations' settings. That was set aside, so its forms here are only metastable, and a route through rebuilt ones might have a lower top.", "r²SCAN": -0.79, "PBEsol": -0.75, "RPBE": -0.64}, {"member": "Mn", "r²SCAN": -0.61, "PBEsol": -0.44, "RPBE": -0.45}, {"member": "Co", "r²SCAN": -0.5, "PBEsol": -0.75, "RPBE": -0.56}, {"member": "Ni", "r²SCAN": -0.8, "PBEsol": -0.81, "RPBE": -0.71}, {"member": "Zn", "note": "For Zn as an interstitial, or on a site beside an interstitial Cu atom, at the boundary: the host can rebuild around it into a structure that is 0.15 eV lower in r²SCAN, at the relaxations' settings. That was set aside, so its forms here are only metastable, and a route through rebuilt ones might have a lower top.", "r²SCAN": -0.55, "PBEsol": -0.56, "RPBE": -0.48}, {"member": "Zr", "note": "For Zr as an interstitial, or on a site beside an interstitial Cu atom, at the boundary: the host can rebuild around it into a structure that is 0.35 eV lower in r²SCAN, at the relaxations' settings. That was set aside, so its forms here are only metastable, and a route through rebuilt ones might have a lower top.", "r²SCAN": -1.27, "PBEsol": -1.24, "RPBE": -1.08}, {"member": "Ru", "r²SCAN": -0.82, "PBEsol": -0.89, "RPBE": -0.82}, {"member": "Pd", "note": "For Pd as an interstitial, or on a site beside an interstitial Cu atom, at the boundary: the host can rebuild around it into a structure that is 0.13 eV lower in r²SCAN, at the relaxations' settings. That was set aside, so its forms here are only metastable, and a route through rebuilt ones might have a lower top.", "r²SCAN": -0.69, "PBEsol": -0.66, "RPBE": -0.58}, {"member": "Ag", "note": "For Ag as an interstitial, or on a site beside an interstitial Cu atom, at the boundary: the host can rebuild around it into a structure that is 0.19 eV lower in r²SCAN, at the relaxations' settings. That was set aside, so its forms here are only metastable, and a route through rebuilt ones might have a lower top.", "r²SCAN": -0.77, "PBEsol": -0.72, "RPBE": -0.66}, {"member": "In", "note": "For In as an interstitial, or on a site beside an interstitial Cu atom, at the boundary: in this narrow cell it can travel through its periodic image, by a closed row of displaced atoms or by leaving a part of itself behind, which is no lone defect's route. Such forms, and the hops whose proposed paths do so, were set aside. For In as an interstitial, or on a site beside an interstitial Cu atom, at the boundary: the host can rebuild around it into a structure that is 0.28 eV lower in r²SCAN, at the relaxations' settings. That was set aside, so its forms here are only metastable, and a route through rebuilt ones might have a lower top.", "r²SCAN": -0.92, "PBEsol": -0.9, "RPBE": -0.79}, {"member": "Ta", "note": "For Ta as an interstitial, or on a site beside an interstitial Cu atom, at the boundary: in this narrow cell it can travel through its periodic image, by a closed row of displaced atoms or by leaving a part of itself behind, which is no lone defect's route. Such forms, and the hops whose proposed paths do so, were set aside. For Ta as an interstitial, or on a site beside an interstitial Cu atom, at the boundary: the host can rebuild around it into a structure that is 0.13 eV lower in r²SCAN, at the relaxations' settings. That was set aside, so its forms here are only metastable, and a route through rebuilt ones might have a lower top.", "r²SCAN": -0.8, "PBEsol": -0.8, "RPBE": -0.64}], "agreement": {"margin": 0.05, "PBEsol against r²SCAN": {"on_each_member's_sign": {"agree": 21, "disagree": 0}, "on_each_pair's_order": {"agree": 158, "disagree": 5, "too_close_to_tell": 47}, "mean_difference": 0.00143, "mean_absolute_difference_as_percent_of_the_mean_size": 5.5, "mean_absolute_difference_in_changes_between_members_as_percent_of_their_mean_size": 28.0}, "RPBE against r²SCAN": {"on_each_member's_sign": {"agree": 21, "disagree": 0}, "on_each_pair's_order": {"agree": 156, "disagree": 5, "too_close_to_tell": 49}, "mean_difference": 0.11, "mean_absolute_difference_as_percent_of_the_mean_size": 15.4, "mean_absolute_difference_in_changes_between_members_as_percent_of_their_mean_size": 31.7}}}]}